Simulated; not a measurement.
{"film": "amorphous Ga–Zn oxide (Ga:Zn = 5:1)", "defect": "an oxygen vacancy", "series": "Oxygen vacancies in amorphous Ga–Zn oxide (Ga:Zn = 5:1), from site to site", "method": "Plane-wave PAW DFT in our DFT code, at the one k-point (¼, ¼, ¼) and at the film's own fixed lattice. r²SCAN found the structures, with the middle of a smooth cutoff at 330 eV in the searches and then at 540 eV. HSE06, DD-PBE0 and HISS are single points at those structures, at 510 eV. DD-PBE0 has 1/ε∞ = 0.309 of exact exchange, by the film's calculated ε∞, and HISS is a double range-separated hybrid. An even number of electrons was relaxed without spin, and then tested for a lower magnetic state in r²SCAN, but in the hybrids only at saddles with a narrow gap. \"HSE06, relaxed\" is no single point, but has each structure converged again in HSE06. At each charge DFT relaxed starting structures about the site, and for a full shell that stayed there a learned potential proposed more. The lowest form at the site was taken, which needn't be the lowest in the cell. Where hops were searched, it then settled, step by step, into any lower minimum that it reaches with its electrons kept, either over less than 0.2 eV or, if that minimum is no hop away, by a way no higher than its lowest hop. Values are for the settled form unless they say otherwise. A vacancy lies at that O site of the perfect film which is left over when all O are matched to those by the least movement, so it can move while trapped electrons stay on some of the same metals. An ionised one often settles at another site, and its main level then includes that move. Annealing, which wasn't done, would let an ionised one find lower sites and the glass close up further about it, and so raise its levels. A hop moves an O or H by over 1.5 Å to another site, or changes what an H is bonded to. It keeps any trapped electrons at every minimum and saddle on its way, and in r²SCAN has a barrier back of at least 0.15 eV. Its barrier is r²SCAN's highest saddle over the start, with no zero-point energy or correction for images. Where it has several, those within 0.1 eV of that one were tested too, and some lower ones, as where its prefactor is large. Its rate adds the waiting time over any of them that lengthens the wait by a quarter or more in some method. An untested one may still be the slowest. A rate is along that one way, and counts no time in any minimum but the start. A hop's end may fall further. A single hop may be undone, so these aren't the activation energies of diffusion. Climbing-image nudged elastic bands (NEBs) ran towards the likeliest neighbouring minima. A saddle was sought at each hump, and any that converged was relaxed down both sides, until saddles, or NEBs with no hump, joined the two ends, or a few rounds had run. The lowest hops found are given, with each sort of end in turn. Rates are from harmonic transition-state theory with quantum modes and no thermal expansion, times Skodje and Truhlar's tunnelling factor for a parabolic barrier. A prefactor is one saddle's rate divided by exp(−barrier/kT), so it includes the zero-point energy, which the barrier leaves out. Every method's rate has r²SCAN's prefactor, in which any other mode within 15 cm⁻¹ of zero counts as 15. The modes are the whole cell's, at the lower cutoff. Structures and charges are r²SCAN's. In, Ga and Zn count as bonded to O within 2.65, 2.35 and 2.5 Å, and to H within 2.45, 2.2 and 2.25. A bond to O is broken or made if it passes that by 0.15 Å on both sides. Coordinates are in Å from the O, the vacant site, the H or the middle of two H.", "film's_making": "The film is modelled by 8 cubic, periodic and stoichiometric cells of 174 atoms, with no surface and no hydrogen of their own. A learned potential cooled each from a melt, at 10 K/ps from 1,900 to 700 K, at no pressure. r²SCAN relaxed the cells to zero pressure, though a cube keeps a shear stress of about 1 GPa, and aged them: it put a vacancy (neutral, and +2) or a proton at each O, or a hydride beside each metal atom, relaxed, undid that and relaxed again, and kept any form that was over 0.04 eV lower with no O–O or metal–metal bond. A wider search can still find lower ones. A sputtered or ALD film isn't made so, and its structure may differ.", "known_errors": "At 34 sites r²SCAN's search was repeated with twice the effort and another seed. Of their 50 lowest barriers, 37 stayed within 0.05 eV. The rest moved by a median of 24%, and three several-fold, mostly as the defect began in another form. At the full cutoff and with opposite finite differences, 12 hops' r²SCAN prefactors moved by 0.08 of a decade (root mean square; 20%), but the harmonic approximation itself wasn't tested. Converged again in cells eight times as large, in r²SCAN at the lower cutoff, 61 barriers moved by 0.10 eV (root mean square; 12% of their mean), and most where the defect rearranges the film widely. Nine more had saddles whose filled level lay over r²SCAN's conduction edge or within 0.3 eV of it, and at least four of those ionised. Even with their electrons kept at the defect, the nine fell by 25% on average (17% in HSE06 at those structures), and two by over 75%. At the same structures, 31 r²SCAN barriers differed in VASP by 0.05 eV (root mean square; 6%). Against the RPA at the same structures, 36 barriers of defects with H were on average 12% lower in r²SCAN, and 7 to 8% in HSE06 and DD-PBE0, while HISS's scattered by 12%. For 24 of bare vacancies, the root mean square difference was 5% in HSE06 and DD-PBE0, 10% in r²SCAN and 14% in HISS. ", "lab_check": "We found no measured barrier or rate that is known to be this defect's, so these values are unchecked. Models of films' anneals and transistors' drift that were built on like calculations have missed their tests against measurements.", "cell": {"atoms": "Ga60 Zn12 O102", "side_Å": 12.89, "film's_density_g/cm³": 5.2}, "site": "cell 2, site 108 (Ga3), an O that was chosen at random, apart from its cell's others", "charges": [{"charge": "+2", "start": {"vacant_O_site_in_the_perfect_film,_which_isn't_the_chosen_one": {"its_metals_(and_how_many_O_each_has)": "Ga at 1.86 Å (4 O), Ga at 1.98 Å (4 O), Zn at 2.01 Å (5 O), Ga at 2.08 Å (5 O)", "Bader_charge_e": -1.33, "electron's_potential_energy_over_the_mean_at_O_eV": 0.05}}, "search": "10 relaxations at neighbouring places, 33 NEBs and 36 saddles", "hops": [{"hop": "the vacancy moves", "saddles_on_the_way": 3, "film's_change": {"furthest_move": "O by 1.99 Å", "move_over_0.5_Å": "6 O, 4 Ga and 1 Zn", "bonds_broken": "5 Ga–O and 2 Zn–O", "bonds_made": "6 Ga–O and 1 Zn–O"}, "saddle": {"its_unstable_mode_moves_most": "O", "moving_O's_metals": "Ga at 1.78 Å (4 O), Ga at 1.81 Å (4 O)", "atoms_within_3.5_Å_of_the_moving_O_xyz": "O 0.00 0.00 0.00; Ga -0.68 -1.32 -0.98; Ga -0.01 0.33 1.78; O -0.79 -0.67 -2.69; O -2.14 -1.94 0.04; Zn -1.26 2.61 0.10; O 1.73 0.28 2.33; O -0.65 2.16 1.95; O -1.31 -0.77 2.61; O 1.34 2.87 0.55; Ga 2.06 2.49 -1.17; O 3.19 1.34 -0.21", "imaginary_wavenumber_cm⁻¹": 58}, "end": {"metals_about_the_emptied_site": "Ga2Zn"}, "end_over_the_start_eV": {"r²SCAN": 0.37, "HSE06": 0.34, "DD-PBE0": 0.27, "HISS": 0.22, "HSE06, relaxed": 0.33}, "barrier_eV": {"r²SCAN": 0.83, "HSE06": 0.86, "DD-PBE0": 0.84, "HISS": 0.84, "HSE06, relaxed": 0.85}, "barrier's_range_across_methods": {"eV": 0.02, "percent_of_their_mean": 3}, "zero-point_change_eV": 0.03, "other_saddles_that_slow_it": [{"over_r²SCAN's_highest_eV": {"r²SCAN": -0.03, "HSE06": -0.01, "DD-PBE0": 0.03, "HISS": 0.03}, "imaginary_wavenumber_cm⁻¹": 187, "zero-point_change_eV": -0.02, "prefactor_THz": {"100 °C": 17.0, "250 °C": 17.0, "400 °C": 17.0}}], "rates": {"100 °C": {"prefactor_THz": 10.0, "log10_of_the_rate_per_second": {"r²SCAN": 1.7, "HSE06": 1.3, "DD-PBE0": 1.3, "HISS": 1.2, "HSE06, relaxed": 1.4}, "range_in_decades": 0.4}, "250 °C": {"prefactor_THz": 13.0, "log10_of_the_rate_per_second": {"r²SCAN": 4.9, "HSE06": 4.6, "DD-PBE0": 4.7, "HISS": 4.6, "HSE06, relaxed": 4.7}, "range_in_decades": 0.3}, "400 °C": {"prefactor_THz": 14.0, "log10_of_the_rate_per_second": {"r²SCAN": 6.7, "HSE06": 6.5, "DD-PBE0": 6.5, "HISS": 6.5, "HSE06, relaxed": 6.6}, "range_in_decades": 0.3}}, "notes": ["Its rates count the other saddle given too, while the barrier and the prefactor beside them are those of r²SCAN's highest alone. A height over it is from single points at both saddles, as the search left them, with spin tested only at a narrow gap. Relaxed HSE06 takes HSE06's."]}, {"hop": "the vacancy moves", "saddles_on_the_way": 3, "film's_change": {"furthest_move": "O by 2.15 Å", "move_over_0.5_Å": "5 O, 4 Ga and 2 Zn", "bonds_broken": "3 Ga–O and 2 Zn–O", "bonds_made": "5 Ga–O and 1 Zn–O"}, "saddle": {"its_unstable_mode_moves_most": "O", "moving_O's_metals": "Ga at 1.78 Å (4 O), Ga at 1.82 Å (4 O), Zn at 2.36 Å (5 O)", "atoms_within_3.5_Å_of_the_moving_O_xyz": "O 0.00 0.00 0.00; Ga -1.69 0.53 0.19; Ga 1.48 -0.83 0.64; Zn 0.90 2.17 0.27; O -0.99 1.96 -0.94; Ga -0.63 0.48 -2.35; O 1.41 -2.11 -0.65; O 2.38 0.79 1.02; O -0.56 -1.40 -2.60; O -2.19 1.31 1.75; O 0.36 2.36 2.12; O -3.16 -0.57 0.05; O -1.31 -2.95 -0.08; O 1.79 -1.75 2.20; Ga -0.14 -2.94 -1.58", "imaginary_wavenumber_cm⁻¹": 93}, "end": {"metals_about_the_emptied_site": "Ga4"}, "end_over_the_start_eV": {"r²SCAN": 0.41, "HSE06": 0.34, "DD-PBE0": 0.32, "HISS": 0.25, "HSE06, relaxed": 0.34}, "barrier_eV": {"r²SCAN": 1.15, "HSE06": 1.16, "DD-PBE0": 1.17, "HISS": 1.17, "HSE06, relaxed": 1.16}, "barrier's_range_across_methods": {"eV": 0.02, "percent_of_their_mean": 2}, "zero-point_change_eV": -0.02, "rates": {"100 °C": {"prefactor_THz": 19.0, "log10_of_the_rate_per_second": {"r²SCAN": -2.2, "HSE06": -2.4, "DD-PBE0": -2.5, "HISS": -2.5, "HSE06, relaxed": -2.4}, "range_in_decades": 0.3}, "250 °C": {"prefactor_THz": 19.0, "log10_of_the_rate_per_second": {"r²SCAN": 2.2, "HSE06": 2.1, "DD-PBE0": 2.0, "HISS": 2.0, "HSE06, relaxed": 2.1}, "range_in_decades": 0.2}, "400 °C": {"prefactor_THz": 19.0, "log10_of_the_rate_per_second": {"r²SCAN": 4.7, "HSE06": 4.6, "DD-PBE0": 4.5, "HISS": 4.5, "HSE06, relaxed": 4.6}, "range_in_decades": 0.2}}}, {"hop": "the vacancy moves", "saddles_on_the_way": 3, "film's_change": {"furthest_move": "O by 1.95 Å", "move_over_0.5_Å": "4 O and 2 Ga", "bonds_broken": "3 Ga–O and 1 Zn–O", "bonds_made": "5 Ga–O"}, "saddle": {"its_unstable_mode_moves_most": "O", "moving_O's_metals": "Ga at 1.76 Å (4 O), Ga at 1.77 Å (4 O)", "atoms_within_3.5_Å_of_the_moving_O_xyz": "O 0.00 0.00 0.00; Ga -1.52 0.87 -0.12; Ga 0.31 -1.67 -0.49; O 2.33 0.62 1.15; O -0.96 2.45 0.69; O 1.77 -1.25 -1.65; Zn 2.69 0.32 -0.76; O -1.78 1.18 -1.96; O 1.50 -2.41 0.63; O -1.32 -2.44 -0.96; O -2.90 -0.28 0.43; Ga 1.60 -0.08 2.67; O 0.09 0.93 3.08; Ga -2.61 -2.10 0.34; Ga -0.30 1.79 -2.89", "imaginary_wavenumber_cm⁻¹": 81}, "end": {"metals_about_the_emptied_site": "Ga3"}, "end_over_the_start_eV": {"r²SCAN": 1.14, "HSE06": 1.18, "DD-PBE0": 1.19, "HISS": 1.19, "HSE06, relaxed": 1.18}, "barrier_eV": {"r²SCAN": 1.33, "HSE06": 1.34, "DD-PBE0": 1.32, "HISS": 1.26, "HSE06, relaxed": 1.35}, "barrier's_range_across_methods": {"eV": 0.09, "percent_of_their_mean": 7}, "zero-point_change_eV": 0.02, "rates": {"100 °C": {"prefactor_THz": 4.0, "log10_of_the_rate_per_second": {"r²SCAN": -5.3, "HSE06": -5.6, "DD-PBE0": -5.2, "HISS": -4.4, "HSE06, relaxed": -5.6}, "range_in_decades": 1.2}, "250 °C": {"prefactor_THz": 4.8, "log10_of_the_rate_per_second": {"r²SCAN": -0.1, "HSE06": -0.3, "DD-PBE0": 0.0, "HISS": 0.6, "HSE06, relaxed": -0.3}, "range_in_decades": 0.9}, "400 °C": {"prefactor_THz": 5.3, "log10_of_the_rate_per_second": {"r²SCAN": 2.8, "HSE06": 2.7, "DD-PBE0": 2.9, "HISS": 3.3, "HSE06, relaxed": 2.6}, "range_in_decades": 0.7}}}]}, {"charge": "0", "start": {"vacant_O_site_in_the_perfect_film": {"its_metals_(and_how_many_O_each_has)": "Ga at 1.79 Å (4 O), Ga at 1.88 Å (4 O), Ga at 1.91 Å (5 O)", "Bader_charge_e": -1.31, "electron's_potential_energy_over_the_mean_at_O_eV": -0.79}, "trapped_electrons": {"of_the_highest_filled_level": "Ga with 3 O has 18% (and gains 0.76 e), Ga with 3 O has 12% (and gains 0.47 e)", "closest_of_those_metals": "Ga–Ga at 2.44 Å, against 3.30 in the perfect film"}}, "search": "13 relaxations at neighbouring places, 19 NEBs and 21 saddles", "ionising": "It can give electrons to the conduction band. In r²SCAN the lowest such way found has its top 1.59 eV over the start. That is only an upper bound, and has no rate, since the band lies well over its true edge at this k-point. That way is lower than any hop that was found at this charge, so in r²SCAN it would probably ionise first.", "hops": [{"hop": "the vacancy moves", "saddles_on_the_way": 1, "film's_change": {"furthest_move": "O by 1.78 Å", "move_over_0.5_Å": "2 O, 1 Ga and 1 Zn", "bonds_broken": "2 Zn–O", "bonds_made": "1 Ga–O and 1 Zn–O"}, "saddle": {"its_unstable_mode_moves_most": "O", "moving_O's_metals": "Ga at 1.81 Å (4 O), Ga at 1.87 Å (3 O), Zn at 2.35 Å (3 O)", "atoms_within_3.5_Å_of_the_moving_O_xyz": "O 0.00 0.00 0.00; Ga -0.08 0.03 1.81; Ga -1.35 -0.70 -1.08; Zn -1.45 1.71 -0.71; O 1.39 2.42 0.61; Ga 1.88 1.87 -1.12; O 1.67 -0.19 2.35; O -0.61 1.82 2.23; O -0.48 -1.63 -2.44; O -1.34 -1.20 2.58; O -2.16 -2.28 -0.05; O 3.13 0.81 -0.20; O 1.35 1.10 -2.73; Ga 2.62 1.30 1.61", "imaginary_wavenumber_cm⁻¹": 153}, "end": {"trapped_electrons": {"of_the_highest_filled_level": "Zn with 2 O has 21% (and gains 0.52 e), Ga with 3 O has 21% (and gains 0.71 e)", "closest_of_those_metals": "Zn–Ga at 2.41 Å, against 3.57 in the perfect film"}, "metals_about_the_emptied_site": "Ga2Zn"}, "end_over_the_start_eV": {"r²SCAN": 0.27, "HSE06": 0.23, "DD-PBE0": 0.22, "HISS": 0.19, "HSE06, relaxed": 0.23}, "barrier_eV": {"r²SCAN": 1.59, "HSE06": 1.69, "DD-PBE0": 1.76, "HISS": 1.87, "HSE06, relaxed": 1.68}, "barrier's_range_across_methods": {"eV": 0.28, "percent_of_their_mean": 16}, "zero-point_change_eV": -0.03, "rates": {"100 °C": {"prefactor_THz": 27.0, "log10_of_the_rate_per_second": {"r²SCAN": -8.0, "HSE06": -9.4, "DD-PBE0": -10.3, "HISS": -11.8, "HSE06, relaxed": -9.3}, "range_in_decades": 3.8}, "250 °C": {"prefactor_THz": 25.0, "log10_of_the_rate_per_second": {"r²SCAN": -1.9, "HSE06": -2.9, "DD-PBE0": -3.6, "HISS": -4.6, "HSE06, relaxed": -2.8}, "range_in_decades": 2.7}, "400 °C": {"prefactor_THz": 24.0, "log10_of_the_rate_per_second": {"r²SCAN": 1.5, "HSE06": 0.7, "DD-PBE0": 0.2, "HISS": -0.6, "HSE06, relaxed": 0.8}, "range_in_decades": 2.1}}}]}], "note_on_the_runs": "A run of rough relaxations has up to four, with the time of all and the steps of the longest.", "run_times": ["rough r²SCAN relaxations of a search, in our DFT code, 7 runs (173 atoms): 185 to 799 s each on 4 vCPUs (AMD EPYC, Intel Xeon).", "rough r²SCAN bands, with their saddles and descents, in our DFT code, 38 runs (173 atoms): 197 to 6,470 s each on 4 vCPUs (AMD EPYC, Intel Xeon).", "rough r²SCAN bands, with their saddles and descents, in our DFT code, 14 runs (173 atoms): 248 to 1,330 s each on 8 vCPUs (AMD EPYC, AMD EPYC 9755, Intel Xeon).", "r²SCAN saddle search and single point, in our DFT code, 5 runs (173 atoms): 271 to 715 s each on 8 vCPUs (Intel Xeon).", "single points in HSE06, DD-PBE0, HISS, with the search for lower states, in our DFT code (173 atoms): 2,116 s on 16 vCPUs (Intel Xeon).", "HSE06 saddle search and single point, in our DFT code (173 atoms): 1,019 s on 16 vCPUs (AMD EPYC).", "r²SCAN relaxation and single point, in our DFT code, 4 runs (173 atoms): 150 to 441 s each on 8 vCPUs (AMD EPYC, Intel Xeon).", "single points in HSE06, DD-PBE0, HISS, with the search for lower states, in our DFT code, 7 runs (173 atoms): 38 to 101 s each on one H100.", "HSE06 relaxation and single point, in our DFT code, 4 runs (173 atoms): 21 to 25 s each on one H100.", "the whole cell's rough r²SCAN force constants, by finite differences, in our DFT code, 7 runs (173 atoms): 166 to 198 s each on one H100.", "HSE06 saddle search and single point, in our DFT code, 3 runs (173 atoms): 28 to 50 s each on one H100.", "single points in r²SCAN, HSE06, DD-PBE0, HISS, with the search for lower states, in our DFT code, 2 runs (173 atoms): 41 to 42 s each on one H100."]}